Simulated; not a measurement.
{"formula": "Zr3Nb3Ru10B4", "space_group": "Amm2", "property": "Bader charges", "method": {"name": "r²SCAN, with Bader's analysis of the density", "program": "our DFT code", "known_error": "In our tests on over 100 crystals, our DFT code's and VASP's mean charges of an element differed by 0.01 e in the median, and by about 0.3 e at most, in perchlorates, where our DFT code's match a calculation with all the electrons."}, "notes": ["Sites are numbered by element in the order of the structure's list, and are given only where an element's atoms differ by 0.05 e or more.", "A Bader charge is not an oxidation state: in a salt it's usually smaller, and in an alloy it also counts how the atoms share the space.", "Our own script averages the atoms' charges, and gives any maximum of the density on a bond between two like atoms of a non-metal or metalloid to those atoms.", "Electrons between the atoms, as in an electride, count as an atom's unless the density has a maximum there."], "values": {"mean_charges_e": {"Zr": 1.71, "Nb": 1.28, "Ru": -0.76, "B": -0.34}, "charges_of_unlike_sites_e": {"Nb1": 1.39, "Nb2": 1.22, "Ru1": -0.55, "Ru2": -0.5, "Ru3": -0.78, "Ru4": -0.86, "Ru5": -0.78, "Ru6": -0.86}, "mean_basin_volumes_Å3": {"Zr": 12.4, "Nb": 12.7, "Ru": 16.7, "B": 7.8}}, "structure": {"cell": {"a": 3.076, "b": 13.343, "c": 13.328}, "sites": [["Zr", "2a", 0, 0, 0], ["Zr", "4d", 0, 0.1758, 0.3242], ["Nb", "2a", 0, 0, 0.648], ["Nb", "4d", 0, 0.2497, 0.0745], ["Ru", "2b", 0.5, 0, 0.326], ["Ru", "2b", 0.5, 0, 0.8204], ["Ru", "4e", 0.5, 0.1042, 0.5042], ["Ru", "4e", 0.5, 0.1058, 0.149], ["Ru", "4e", 0.5, 0.1739, 0.7173], ["Ru", "4e", 0.5, 0.1759, 0.9295], ["B", "2a", 0, 0, 0.204], ["B", "2a", 0, 0, 0.447], ["B", "4d", 0, 0.1212, 0.824]], "relaxed_in": "r²SCAN", "starting_structure": "a guess, made by putting other elements into another crystal's structure, and relaxing or resizing it with learned potentials"}, "ground_state": {"method": "r²SCAN", "program": "our DFT code", "energy_above_hull_meV_per_atom": 0, "magnetic_order": "none"}, "run_times": {"this_property": ["Our DFT code, r²SCAN single point with Bader charges (20 atoms, 312 k-points): 41 s on 16 vCPUs (AMD EPYC)."]}}